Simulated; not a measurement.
{"material": "Nb3B4", "structure_type": "space group Immm", "space_group": "Immm (71)", "method": "Plane-wave PAW DFT, on a perfect, fully ordered crystal. r²SCAN, PBEsol and RPBE each relaxed it at 0 K within its space group, and searched its primitive cell for a lower electronic or magnetic state. Each keeps its own lattice. The main method is r²SCAN, whose lattice and moments any further method takes, with no such search. Spin–orbit coupling is left out unless it's named. The values are thermal means at 295 K over the interpolated bands' Fermi surface, of both spins. ρλ is the resistivity times the mean free path if every state has the same path, and at equal specularity and reflection a lower one usually means that walls and grain boundaries cost less. Its mean is that of the mean conductivity. The ballistic conductance is per area of the named plane. Sheets are counted in the double-zone scheme where the space group sticks bands together. These values have no lab check of their own.", "conventional_cell_by_method": {"r²SCAN": {"a_A": 3.1442, "b_A": 3.3039, "c_A": 14.0933}, "PBEsol": {"a_A": 3.1309, "b_A": 3.2798, "c_A": 14.0311}, "RPBE": {"a_A": 3.1631, "b_A": 3.3248, "c_A": 14.1851}}, "primitive_cell_in_r²SCAN": {"vectors_A": [[-1.5721, 1.6519, 7.0466], [1.5721, -1.6519, 7.0466], [1.5721, 1.6519, -7.0466]], "fractional_sites": [["Nb", 0.0, 0.0, 0.0], ["Nb", 0.1849, 0.6849, 0.5], ["Nb", 0.8151, 0.3151, 0.5], ["B", 0.4358, 0.4358, 0.0], ["B", 0.5642, 0.5642, 0.0], ["B", 0.3677, 0.8677, 0.5], ["B", 0.6323, 0.1323, 0.5]]}, "by_method": {"r²SCAN": {"rho_lambda_1e-16_ohm_m2": {"along a": 8.77, "along b": 10.9, "along c": 12.5, "mean": 10.5}, "ballistic_conductance_1e15_S_m2": {"(001)": 0.62, "(100)": 0.813, "(010)": 0.72, "(110)": 0.729, "(101)": 0.805, "(011)": 0.716, "(111)": 0.729, "mean over all planes": 0.714}, "area_of_both_spins_per_A2": 29.1, "mean_speed_1e5_m_s": 7.31, "states_per_eV_and_atom": 0.276}, "PBEsol": {"rho_lambda_1e-16_ohm_m2": {"along a": 8.65, "along b": 10.6, "along c": 12.2, "mean": 10.3}, "ballistic_conductance_1e15_S_m2": {"(001)": 0.636, "(100)": 0.829, "(010)": 0.739, "(110)": 0.743, "(101)": 0.821, "(011)": 0.735, "(111)": 0.743, "mean over all planes": 0.731}, "area_of_both_spins_per_A2": 29.8, "mean_speed_1e5_m_s": 7.09, "states_per_eV_and_atom": 0.287}, "RPBE": {"rho_lambda_1e-16_ohm_m2": {"along a": 8.84, "along b": 10.9, "along c": 12.5, "mean": 10.5}, "ballistic_conductance_1e15_S_m2": {"(001)": 0.62, "(100)": 0.809, "(010)": 0.721, "(110)": 0.726, "(101)": 0.802, "(011)": 0.717, "(111)": 0.726, "mean over all planes": 0.713}, "area_of_both_spins_per_A2": 29.0, "mean_speed_1e5_m_s": 6.8, "states_per_eV_and_atom": 0.303}, "r²SCAN with spin–orbit coupling": {"rho_lambda_1e-16_ohm_m2": {"along a": 8.79, "along b": 11.0, "along c": 12.6, "mean": 10.6}, "ballistic_conductance_1e15_S_m2": {"(001)": 0.616, "(100)": 0.809, "(010)": 0.714, "(110)": 0.726, "(101)": 0.801, "(011)": 0.709, "(111)": 0.726, "mean over all planes": 0.709}, "area_of_both_spins_per_A2": 28.9, "mean_speed_1e5_m_s": 7.25, "states_per_eV_and_atom": 0.277}, "LAK": {"rho_lambda_1e-16_ohm_m2": {"along a": 8.85, "along b": 11.1, "along c": 12.7, "mean": 10.6}, "ballistic_conductance_1e15_S_m2": {"(001)": 0.613, "(100)": 0.804, "(010)": 0.711, "(110)": 0.721, "(101)": 0.797, "(011)": 0.706, "(111)": 0.721, "mean over all planes": 0.705}, "area_of_both_spins_per_A2": 28.7, "mean_speed_1e5_m_s": 7.35, "states_per_eV_and_atom": 0.271}, "TASK": {"rho_lambda_1e-16_ohm_m2": {"along a": 8.81, "along b": 11.0, "along c": 12.6, "mean": 10.6}, "ballistic_conductance_1e15_S_m2": {"(001)": 0.617, "(100)": 0.808, "(010)": 0.716, "(110)": 0.726, "(101)": 0.8, "(011)": 0.711, "(111)": 0.725, "mean over all planes": 0.71}, "area_of_both_spins_per_A2": 28.9, "mean_speed_1e5_m_s": 7.7, "states_per_eV_and_atom": 0.26}, "HSE06": {"rho_lambda_1e-16_ohm_m2": {"along a": 8.86, "along b": 11.1, "along c": 12.8, "mean": 10.7}, "ballistic_conductance_1e15_S_m2": {"(001)": 0.608, "(100)": 0.801, "(010)": 0.709, "(110)": 0.719, "(101)": 0.794, "(011)": 0.704, "(111)": 0.719, "mean over all planes": 0.702}, "area_of_both_spins_per_A2": 28.6, "mean_speed_1e5_m_s": 8.21, "states_per_eV_and_atom": 0.239}}, "mean_rho_lambda": {"range_across_methods_as_percent_of_their_mean": 4.0, "over_copper's_in_the_same_functional": {"r²SCAN": 1.6, "PBEsol": 1.57, "RPBE": 1.52, "r²SCAN with spin–orbit coupling": 1.61, "LAK": 1.61, "TASK": 1.61, "HSE06": 1.62}}, "sheets_in_r²SCAN_at_0_K_with_at_least_1_percent_of_the_area": [{"copies": 1, "form": "open", "percent_of_the_area": 64.0, "mean_speed_1e5_m_s": 7.93}, {"copies": 1, "form": "open", "percent_of_the_area": 8.6, "mean_speed_1e5_m_s": 4.86}, {"copies": 1, "form": "open", "percent_of_the_area": 8.0, "mean_speed_1e5_m_s": 6.76}, {"copies": 4, "form": "closed, around electrons", "percent_of_the_area": 16.0, "mean_speed_1e5_m_s": 6.58}, {"copies": 2, "form": "closed, around electrons", "percent_of_the_area": 3.6, "mean_speed_1e5_m_s": 6.3}], "percent_of_the_projected_states_within_0.1_eV_of_the_Fermi_level_in_r²SCAN": {"Nb p": 1, "Nb d": 84, "B s": 1, "B p": 14}, "run_times": ["relaxation of the crystal, with no result as it ran out of memory, 3 runs: 218 to 459 s each on 32 vCPUs (AMD EPYC, AMD EPYC 9755).", "r²SCAN relaxation of the crystal, with a search for lower electronic states, in the DFT code (7 atoms): 88 s on one H100.", "PBEsol relaxation of the crystal, with a search for lower electronic states, in the DFT code (7 atoms): 81 s on one H100.", "RPBE relaxation of the crystal, with a search for lower electronic states, in the DFT code (7 atoms): 94 s on one H100.", "r²SCAN Fermi surface, in the DFT code (7 atoms): 110 s on 16 vCPUs (Intel Xeon).", "PBEsol Fermi surface, in the DFT code (7 atoms): 40 s on 16 vCPUs (Intel Xeon 6975P-C).", "RPBE Fermi surface, in the DFT code (7 atoms): 78 s on 16 vCPUs (Intel Xeon).", "r²SCAN with spin–orbit coupling Fermi surface, in the DFT code (7 atoms): 190 s on 16 vCPUs (Intel Xeon 6975P-C).", "LAK Fermi surface, in the DFT code (7 atoms): 38 s on 16 vCPUs (AMD EPYC).", "TASK Fermi surface, in the DFT code (7 atoms): 76 s on 16 vCPUs (AMD EPYC 9755).", "HSE06 Fermi surface, in the DFT code (7 atoms): 92 s on 16 vCPUs (AMD EPYC)."]}